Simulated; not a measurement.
{"formula": "SrYBi", "space_group": "I4/mmm", "property": "magnetic ground state among collinear orders", "method": {"name": "r²SCAN+rVV10", "program": "dft", "known_error": "On metals with no moment on V to Ni or in an f shell in our tests, it told rightly whether a magnet has a net moment or is an antiferromagnet in 4 of 7, gave moments to 7 of 18 that have no magnetic order, and made weak magnets' moments several times too large. Its competing phases and elements may have used any of our builds. Put on one zero, their energies agreed within 0.13 meV per atom in nine of ten, but about one magnetic run in fifty ended in another state."}, "notes": ["The moments are spins alone, and a site's is that within a sphere whose radius is about 0.4 of its atom's shortest bond.", "The values with spin–orbit coupling rest on a further run, with no atom moved and the spins started along c. All the others leave it out.", "The polarisation is averaged over about 0.1 eV.", "r²SCAN+rVV10 can give a metal moments that are too large, or that the real one lacks, and can choose the wrong order."], "caution": "Some of these results are doubtful; see the notes after them.", "structure": {"cell": {"a": 4.862, "c": 17.541}, "sites": [["Sr", "4e", 0, 0, 0.1735], ["Y", "4c", 0, 0.5, 0], ["Bi", "4e", 0, 0, 0.3707]], "relaxed_in": "r²SCAN+rVV10", "starting_structure": "a guess, made by putting other elements into a structure that a learned potential had relaxed, and scaling its cell"}, "values": {"magnetic_order": "ferromagnetic", "kind_of_order_is_decided_in_this_method": false, "net_moment_μB_per_formula_unit": 0.75, "magnetisation_T": 0.085, "site_moments_μB": {"Y": 0.41}, "spin_polarisation_at_fermi_level_percent": 48, "with_spin_orbit": {"sizes_of_spin_moments_μB": {"Y": 0.41}, "net_spin_moment_μB_per_formula_unit": 0.75}, "without_it_on_the_same_k_points": {"sizes_of_spin_moments_μB": {"Y": 0.41}, "net_spin_moment_μB_per_formula_unit": 0.75}, "list_of_orders": [{"order": "parallel spins", "energy_meV_per_magnetic_atom": 0}, {"order": "spins opposed in none of the Y–Y pairs at 3.44 Å and all at 8.77 Å", "energy_meV_per_magnetic_atom": 1.7}, {"order": "spins opposed in 1/4 of the Y–Y pairs at 3.44 Å and none at 8.77 Å", "energy_meV_per_magnetic_atom": 21}, {"order": "spins opposed in half of the Y–Y pairs at 3.44 Å and half at 8.77 Å (0.3 μB on Y)", "energy_meV_per_magnetic_atom": 40}]}, "ground_state": {"method": "r²SCAN+rVV10", "program": "dft", "energy_above_hull_meV_per_atom": 24}, "notes_on_the_results": {"notes": ["By their coarse meshes of k-points, the list's energies can be several meV off.", "The magnetic order is undecided, since the lowest states are too close to rank with confidence. One of them has opposed spins and no net moment, and the values are for another.", "This is the lowest state found from ten collinear starts. The list's distances and energies, per Y, are from rougher runs with fewer k-points, on the structure relaxed from parallel spins. With the full k-points, and relaxed only where that promised a gain, the best other state lies 3.4 meV per Y higher. The list leaves out further states, from +48 up."]}}